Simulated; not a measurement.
{"subject": "Segregation of Mg to the (21-31) twin boundary of Ru (hcp)", "series": ["Guests at the (21-31) twin boundary of Ru (hcp), in which the guest changes", "Mg at the grain boundaries of Ru (hcp), in which the boundary changes", "Mg at the (21-31) twin boundary of hcp metals, in which the host changes"], "method": "Plane-wave PAW r²SCAN, at a cutoff of 450 eV, with no spin–orbit coupling, zero-point energy or entropy. The periodic cell has 168 sites and one guest for every 0.93 nm² of the boundary, 8.9 Å from its images. Its size is fixed, and its second boundary, whose atoms are held, is 12.4 Å away. The learned potential PET-MAD proposed forms at the boundary from 31 starts. r²SCAN relaxed 7 of those forms, mostly the likeliest to be lowest. The perfect crystal, in a cell of 96 sites, was searched likewise. The starts had the guest both on sites and in holes, and an atom that it replaces goes to the perfect crystal. A guest beside a vacancy wasn't tried, and a large one may lie lower there. Relaxations ran to 0.015 eV/Å, looser than the program's default, on 4 k-points with a Gaussian smearing of 0.25 eV. Each energy is a single point on 25 k-points, at a smearing of 0.15 eV, with a search for lower electronic states, extrapolated to no smearing. In those the program solves a few k-points and interpolates to the rest, which isn't its default, and the search's trials take a coarser mesh. The other cells' meshes are about as dense. The other methods are such single points on r²SCAN's lowest structures, scaled to their own volume of Ru: PBEsol (360 eV, lengths × 0.9954) and RPBE (360 eV, lengths × 1.0116). Neighbours are an element's atoms up to 1.25 times as far as its nearest. A segregation energy is a form's energy less that of the guest's lowest form in the perfect crystal, so a negative one means that the boundary binds it. Whether the guest would dissolve or precipitate isn't tested.", "known_errors": "In our tests on 14 cases in metals, twice the area moved the lowest segregation energy by 0.04 eV on average (6% of the mean size, and at most 0.20 eV), and the change in the work of separation by 0.05 eV on average (5% of the mean size, and at most 0.39 eV). Harder searches on other potentials found a form over 0.05 eV lower, in the bulk or at the boundary, in none of 40 random cases, and on the faces in 1 of 40.", "lab_check": "This sort missed its lab check, of segregation energies in metals. Differences between guests' enthalpies in one metal were off by 0.43 eV, or 139% of their measured size. The median of three of our higher-energy boundaries stood for a polycrystal. Ours is the lowest site's energy at 0 K, while a measurement is made hot, and averages over many sites.", "clean_boundary": {"method": "r²SCAN", "crystal": "hcp", "disorientation_deg": 31.92, "energy_J_m2": 1.965, "excess_volume_A": 0.3, "work_of_separation_J_m2": 5.08, "roomiest_hole_radius_A": 2.09, "roomiest_hole_radius_in_the_bulk_A": 1.89, "repeat_in_coincidence_cells": 1, "found_by": "A search of 1,665 trials on interatomic potentials, ranked by the learned PET-MAD, varied the grains' slide, the boundary's number of atoms and its repeat, at the crystal's composition. r²SCAN relaxed the lowest candidates, and this is the lowest of those that ended soundly, or the simplest that ties with it."}, "in_the_perfect_crystal": [{"form": "in place of Ru", "r²SCAN": {"site_without_the_guest": {"neighbours": "12 Ru at a mean 2.67 Å", "Voronoi_volume_A3": 13.5}, "guest_to_neighbours_A": {"Ru": [2.69, 2.69, 2.69, 2.69, 2.69, 2.69, 2.74, 2.74, 2.74, 2.74, 2.74, 2.74]}, "guest_Voronoi_volume_A3": 14.1, "largest_move_of_the_host_A": 0.05, "guest_Bader_charge_e": 1.6}}], "at_the_boundary": [{"form": "in place of Ru, 0.2 Å from the plane", "such_places_per_nm2": 3.21, "r²SCAN": {"site_without_the_guest": {"neighbours": "12 Ru at a mean 2.76 Å", "Voronoi_volume_A3": 14.9}, "guest_to_neighbours_A": {"Ru": [2.63, 2.65, 2.66, 2.76, 2.82, 2.82, 2.85, 2.85, 2.86, 2.89, 2.9, 2.92]}, "guest_Voronoi_volume_A3": 15.7, "largest_move_of_the_host_A": 0.11, "guest_Bader_charge_e": 1.59}}, {"form": "in place of Ru, 0.6 Å from the plane (the roomiest site)", "such_places_per_nm2": 3.21, "r²SCAN": {"site_without_the_guest": {"neighbours": "10 Ru at a mean 2.72 Å", "Voronoi_volume_A3": 15.6}, "guest_to_neighbours_A": {"Ru": [2.57, 2.61, 2.72, 2.75, 2.77, 2.82, 2.85, 2.88, 2.91, 2.96]}, "guest_Voronoi_volume_A3": 16.7, "guest_Bader_charge_e": 1.58}}, {"form": "in place of Ru, 2.2 Å from the plane", "such_places_per_nm2": 3.21, "r²SCAN": {"site_without_the_guest": {"neighbours": "12 Ru at a mean 2.71 Å", "Voronoi_volume_A3": 14.2}, "guest_to_neighbours_A": {"Ru": [2.64, 2.64, 2.66, 2.71, 2.73, 2.74, 2.78, 2.8, 2.82, 2.84, 2.87, 2.95]}, "guest_Voronoi_volume_A3": 15.0, "largest_move_of_the_host_A": 0.12, "guest_Bader_charge_e": 1.6}}, {"form": "in place of Ru, 1.6 Å from the plane", "such_places_per_nm2": 3.21, "r²SCAN": {"site_without_the_guest": {"neighbours": "11 Ru at a mean 2.71 Å", "Voronoi_volume_A3": 15.1}, "guest_to_neighbours_A": {"Ru": [2.7, 2.7, 2.7, 2.74, 2.76, 2.76, 2.8, 2.8, 2.83, 2.98, 3.04]}, "guest_Voronoi_volume_A3": 16.4, "largest_move_of_the_host_A": 0.15, "guest_Bader_charge_e": 1.59}}, {"form": "in place of Ru, 0.6 Å from the plane", "such_places_per_nm2": 3.21, "r²SCAN": {"site_without_the_guest": {"neighbours": "10 Ru at a mean 2.65 Å", "Voronoi_volume_A3": 14.7}, "guest_to_neighbours_A": {"Ru": [2.49, 2.64, 2.67, 2.67, 2.71, 2.74, 2.74, 2.78, 2.78, 2.9]}, "guest_Voronoi_volume_A3": 15.6, "largest_move_of_the_host_A": 0.11, "guest_Bader_charge_e": 1.58}}, {"form": "in place of Ru, 2.4 Å from the plane", "such_places_per_nm2": 3.21, "r²SCAN": {"site_without_the_guest": {"neighbours": "11 Ru at a mean 2.67 Å", "Voronoi_volume_A3": 14.3}, "guest_to_neighbours_A": {"Ru": [2.66, 2.68, 2.68, 2.71, 2.71, 2.71, 2.74, 2.76, 2.81, 2.87, 2.89]}, "guest_Voronoi_volume_A3": 15.6, "largest_move_of_the_host_A": 0.18, "guest_Bader_charge_e": 1.59}}, {"form": "in place of Ru, 3.1 Å from the plane (the tightest site)", "such_places_per_nm2": 3.21, "r²SCAN": {"site_without_the_guest": {"neighbours": "12 Ru at a mean 2.65 Å", "Voronoi_volume_A3": 13.2}, "guest_to_neighbours_A": {"Ru": [2.62, 2.63, 2.64, 2.64, 2.65, 2.69, 2.69, 2.71, 2.73, 2.74, 2.74, 2.75]}, "guest_Voronoi_volume_A3": 13.7, "largest_move_of_the_host_A": 0.07, "guest_Bader_charge_e": 1.59}}], "cohesion": {"method": "The cell is parted at the weakest cut that was found for the clean boundary (others may be as weak) by 13 Å of vacuum, with a dipole correction, and relaxed. The change in the work of separation is the guest's energy on the faces less that in its lowest form at the boundary (Rice and Wang's measure), so a positive one strengthens it and a negative one embrittles it. This is ideal brittle parting, with no plasticity, and it matters only as far as the guest gathers there. r²SCAN relaxed 3 of the potential's forms on the faces.", "lab_check": "This sort passed its lab check, of the sign of a guest's effect on cohesion in metals. Most of those measurements are loose, and the size of the change is unchecked.", "doubts": ["Some of these results are doubtful; see the notes after them."], "with_the_guest_in_its_lowest_form_on_or_just_under_either_face": {"form": "in place of Ru, 0.3 Å beyond the outermost plane of a face", "r²SCAN": {"site_without_the_guest": {"neighbours": "6 Ru at a mean 2.60 Å"}, "guest_off_that_site_A": 0.34, "guest_to_neighbours_A": {"Ru": [2.76, 2.78, 2.78, 2.83, 2.84, 2.87]}, "largest_move_of_the_host_A": 0.07, "guest_Bader_charge_e": 1.43, "change_in_work_function_eV": -0.17, "segregation_energy_eV": -2.44}, "change_in_work_of_separation_eV_per_guest": {"r²SCAN": -1.59, "PBEsol": -1.85, "RPBE": -1.41}, "at_this_coverage": {"r²SCAN": {"J_m2": -0.27, "percent_of_the_clean_work": -5.4}}, "agreement": "The methods agree on the sign. In r²SCAN, PBEsol and RPBE it lowers the work of separation of the boundary. They span 0.44 eV, or 24% of the largest."}, "with_the_guest_left_where_that_cut_finds_it": "the same form", "notes_on_the_results": {"doubts": ["In r²SCAN, on the faces, the cell without the guest is magnetic, which may be an artefact."]}}, "structure": {"about": "The lowest form at the boundary, relaxed in r²SCAN, in Å, from the guest outwards. The boundary is normal to z.", "cell": [[8.669, 6.17, 0.0], [-6.474, 6.17, 0.0], [0.0, 0.0, 24.867]], "atoms": "Mg 0.00 0.00 0.00; Ru -1.74 1.57 -1.19; Ru 0.91 -1.63 1.88; Ru 2.47 0.54 0.83; Ru 0.86 1.81 -1.91; Ru -1.72 -1.94 1.11; Ru -2.65 0.62 0.76; Ru 1.90 -0.61 -2.03; Ru -1.30 -2.27 -1.13; Ru -0.65 -0.31 -2.77; Ru 1.20 -2.60 -0.40; Ru -0.96 0.04 2.74; Ru 0.53 2.18 1.87; Ru -0.29 3.58 -0.37; Ru -3.15 -0.61 -1.99; Ru 1.56 0.32 3.46; Ru 3.38 1.55 -1.22; Ru 3.36 -1.92 1.12; Ru 0.50 -2.69 -2.96; Ru -2.04 2.43 2.63; Ru 3.74 -2.24 -1.17; Ru -0.62 -3.73 2.60; Ru -0.93 3.48 -2.97; Ru 3.01 2.43 2.62; Ru 2.31 3.90 -1.15; Ru -2.40 1.36 -3.78; Ru -3.91 -2.58 -0.37; Ru 0.14 -1.78 4.36; Ru 0.15 1.64 -4.48; Ru -0.23 -4.61 -1.21; Ru 1.91 4.29 1.11; Ru 2.68 1.35 -3.78; Ru -2.05 -2.41 -3.64; Ru 1.21 -0.75 -4.62; Ru -2.39 -2.07 3.69; Ru -4.18 -1.62 1.89; Ru -0.20 1.98 4.48; Ru -3.49 0.32 3.48; Ru 4.11 0.05 2.74; Ru -4.22 1.77 -1.92; Ru -0.55 4.56 1.89; Ru 2.66 -2.08 3.69; Ru -5.01 -0.04 -0.03; Ru 5.07 -0.04 -0.03; Ru 4.43 -0.30 -2.72; Ru -4.52 2.12 1.81; Ru 3.00 -2.41 -3.66; Ru -3.11 -4.03 1.80; Ru 1.57 3.76 -3.64; Ru -2.77 -4.38 -1.87; Ru -1.32 -0.46 -5.35; Ru -1.66 -0.13 5.34; Ru 1.23 4.08 3.68; Ru -1.23 -5.60 0.77; Ru 0.45 5.57 -1.98; Ru -3.84 -0.75 -4.61; Ru -4.55 -2.70 -2.95; Ru 0.86 0.16 6.07; Ru 2.32 2.27 5.20; Ru -0.96 -4.82 -3.76; Ru -0.24 -2.88 -5.51; Ru 1.22 -4.19 4.47; Ru -5.68 -0.32 -2.71; Ru -2.72 2.27 5.21; Ru -1.30 4.39 4.36; Ru 3.38 -0.13 5.34; Ru 3.73 -0.46 -5.36; Ru -6.00 0.05 2.72; Ru -1.30 -3.90 5.20; Ru -1.66 3.29 -5.51; Ru 1.93 1.18 -6.39; Ru -4.92 -1.79 4.36; Ru -4.91 1.65 -4.49; Ru 4.85 1.98 4.47; Ru 1.94 -2.25 6.23; Ru 5.20 1.65 -4.48; Ru 2.28 -2.57 -6.23; Ru -3.11 1.18 -6.38; Ru -0.59 -1.94 6.94; Ru 0.86 3.60 -6.22; Ru 3.39 3.29 -5.51; Ru -2.76 -2.57 -6.22; Ru -0.59 1.47 -7.11; Ru -3.11 -2.26 6.23; Ru 0.48 -0.92 -7.25; Ru -4.18 0.17 6.06; Ru 0.51 3.92 6.23; Ru -0.94 1.81 7.09; Ru 6.62 0.32 3.47; Ru 6.26 -0.75 -4.61; Ru 1.58 2.09 7.84; Ru -2.05 -0.64 -7.99; Ru -1.69 -4.99 -6.38; Ru -2.41 -0.30 7.96; Ru 0.49 -4.36 7.09; Ru -6.37 -0.46 -5.36; Ru 4.11 1.81 7.09; Ru 2.64 -0.30 7.97; Ru 5.91 0.17 6.06; Ru 4.46 -1.94 6.94; Ru 4.46 1.47 -7.10; Ru 3.00 -0.63 -7.99; Ru 0.84 -4.70 -7.11; Ru -6.71 -0.12 5.34; Ru -4.57 -0.92 -7.25; Ru 3.03 4.23 6.94; Ru 0.12 -0.01 8.68; Ru -0.95 -3.04 -8.08; Ru -3.46 2.09 7.84; Ru -2.38 3.13 -8.08; Ru -2.04 -4.08 7.84; Ru 2.67 3.13 -8.08; Ru 1.23 1.03 -8.98; Ru 5.53 -0.92 -7.25; Ru 1.21 -2.42 8.80; Ru 1.57 -2.75 -8.77; Ru 0.15 3.43 -8.76; Ru -0.22 3.75 8.80; Ru -1.34 -2.13 9.48; Ru -3.81 1.03 -8.98; Ru -3.47 -2.74 -8.76; Ru 1.58 5.53 -7.98; Ru -1.30 1.29 -9.73; Ru -3.84 -2.42 8.80; Ru -0.20 -1.09 -9.84; Ru 1.21 5.87 7.96; Ru -4.93 -0.01 8.68; Ru -1.63 1.66 9.73; Ru 5.17 -0.01 8.68; Ru 3.71 -2.13 9.48; Ru 3.42 1.66 9.73; Ru 3.75 1.29 -9.73; Ru 2.28 4.04 9.48; Ru 0.90 1.95 10.46; Ru -0.21 -4.51 9.73; Ru 1.94 -0.44 10.56; Ru 0.13 -4.88 -9.73; Ru 2.29 -0.78 -10.65; Ru 6.28 1.03 -8.98; Ru -3.11 -0.44 10.56; Ru 4.85 -1.09 -9.84; Ru -2.76 -0.78 -10.65; Ru 1.95 2.97 -10.55; Ru -1.67 -3.20 -10.55; Ru -5.24 -1.09 -9.84; Ru -0.61 -0.21 11.23; Ru -3.10 2.97 -10.55; Ru -4.15 1.95 10.46; Ru 0.46 -2.54 11.29; Ru -2.72 -4.22 10.46; Ru 0.41 0.77 -11.67; Ru 0.90 -2.94 -11.32; Ru -0.52 3.23 -11.32; Ru -0.96 3.63 11.29; Ru 0.86 5.39 -10.65; Ru 0.51 5.73 10.56; Ru 4.44 -0.21 11.23; Ru -4.14 -2.94 -11.32; Ru -1.99 -2.25 12.06; Ru -4.59 -2.54 11.29; Ru -5.66 -0.21 11.23; Ru -4.64 0.77 -11.67; Ru 3.06 -2.25 12.06; Ru -2.28 1.39 12.41; Ru 1.63 3.92 12.06; Ru 2.77 1.39 12.41; Ru 5.46 0.77 -11.67; Ru -0.86 -4.78 12.41"}, "run_times": ["relaxations with the learned potential PET-MAD, which propose the guest's sites, 3 runs (96 to 168 atoms): 168 to 184 s each on 16 vCPUs (AMD EPYC, Intel Xeon).", "r²SCAN relaxation, 4 runs (96 to 97 atoms): 79 to 492 s each on 8 vCPUs (AMD EPYC, Intel Xeon).", "r²SCAN single point, with a search for lower electronic states, in the DFT code, 2 runs (96 atoms): 659 to 940 s each on 8 vCPUs (AMD EPYC).", "PBEsol stresses of the perfect crystal, for its lattice, in the DFT code (2 atoms): 13 s on 16 vCPUs (AMD EPYC).", "PBEsol single point, with a search for lower electronic states, in the DFT code, 2 runs (96 atoms): 295 to 524 s each on 8 vCPUs (AMD EPYC).", "RPBE stresses of the perfect crystal, for its lattice, in the DFT code (2 atoms): 13 s on 16 vCPUs (AMD EPYC).", "RPBE single point, with a search for lower electronic states, in the DFT code, 2 runs (96 atoms): 255 to 460 s each on 8 vCPUs (AMD EPYC).", "r²SCAN relaxation, 9 runs (168 atoms): 226 to 356 s each on 16 vCPUs (AMD EPYC, Intel Xeon).", "r²SCAN single point, with a search for lower electronic states, in the DFT code, 8 runs (168 atoms): 1,297 to 3,513 s each on 16 vCPUs (AMD EPYC, Intel Xeon).", "PBEsol single point, with a search for lower electronic states, in the DFT code, 2 runs (168 atoms): 29 to 56 s each on one H100.", "PBEsol single point, with a search for lower electronic states, in the DFT code (168 atoms): 880 s on 16 vCPUs (AMD EPYC).", "RPBE single point, with a search for lower electronic states, in the DFT code, 2 runs (168 atoms): 34 to 51 s each on one H100.", "RPBE single point, with a search for lower electronic states, in the DFT code (168 atoms): 891 s on 16 vCPUs (AMD EPYC).", "r²SCAN relaxation, 2 runs (168 atoms): 35 to 38 s each on one H200.", "r²SCAN relaxation, in which at least one calculation stopped for want of memory, 3 runs: 476 to 1,681 s each on 16 vCPUs (AMD EPYC).", "r²SCAN relaxation, 6 runs (168 to 169 atoms): 36 to 86 s each on one H100.", "r²SCAN single point, with a search for lower electronic states, in the DFT code, 2 runs (168 atoms): 192 to 239 s each on one H200.", "r²SCAN single point, with a search for lower electronic states, in the DFT code, 4 runs (168 atoms): 277 to 377 s each on one H100.", "PBEsol single point, with a search for lower electronic states, in the DFT code (168 atoms): 38 s on one H200.", "RPBE single point, with a search for lower electronic states, in the DFT code (168 atoms): 48 s on one H200."]}